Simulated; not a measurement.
{"material": "amorphous Si₄₅Al₃₈Sc₁₇ oxynitride with 35% N", "family": "silicate, aluminate and oxynitride glasses", "design": {"Al": 38, "Mg": 0, "Sr": 0, "La": 0, "Y": 0, "Sc": 17, "Ta": 0, "Ti": 0, "nitrogen": 35}, "nominal_atomic_percent": {"Si": 18.23, "Al": 15.4, "Sc": 6.89, "O": 38.66, "N": 20.82}, "method": "One small cell of this glass, which a learned potential quenched from the melt. r²SCAN in the DFT code relaxed the atoms without spin, in a cell whose volume the potential had set, and HSE06 was run on the result. A gap lies between a cell's highest filled and lowest empty levels at Γ, so tail and defect states count. The formation energy is from the elements' crystals and O₂ and N₂ molecules, with no correction. The quench is many orders of magnitude faster than any real melt's, and the glass has no hydrogen or pores, so a deposited film may be denser or lighter. This composition may crystallise, unmix or lose nitrogen when it is really melted.", "check_against_measurements": "None of these values has been checked against measurements.", "atoms_in_the_cell": {"Al": 13, "N": 16, "O": 31, "Sc": 5, "Si": 14}, "shows_crystalline_order": false, "formation_energy_ev_per_atom": -2.444, "r2scan_gap_ev": 3.479, "hse06_gap_ev": 4.576, "relaxation": {"converged": true, "steps": 5, "energy_change_ev": -0.093, "largest_force_left_ev_per_angstrom": 0.049}, "structure_from_the_learned_potential": {"cubic_cell_side_angstrom": 9.791, "positions_angstrom": {"Al": [[0.293, 6.441, 5.565], [9.506, 7.593, 2.372], [9.019, 9.074, 9.436], [7.17, 5.404, 5.238], [2.478, 4.219, 4.69], [7.545, 5.908, 7.991], [0.721, 1.136, 4.771], [4.573, 8.622, 7.753], [0.565, 6.606, 8.678], [4.951, 4.224, 7.324], [4.532, 8.154, 1.952], [6.475, 1.614, 7.628], [1.477, 9.079, 6.875]], "N": [[0.395, 8.412, 8.158], [7.972, 0.64, 0.536], [6.875, 1.532, 3.107], [4.899, 7.758, 9.301], [4.061, 5.235, 8.593], [3.954, 8.17, 3.784], [7.894, 3.507, 1.306], [4.517, 6.253, 1.614], [6.607, 8.957, 4.648], [5.872, 6.258, 4.237], [0.223, 2.215, 9.616], [6.595, 5.533, 9.575], [9.056, 5.29, 8.96], [3.299, 4.146, 6.325], [6.086, 8.999, 1.526], [7.888, 4.106, 4.162]], "O": [[5.62, 3.95, 2.789], [9.046, 7.315, 4.269], [5.858, 0.068, 8.349], [1.361, 4.216, 1.423], [7.736, 2.534, 8.475], [8.487, 9.136, 2.855], [4.614, 1.106, 4.62], [9.684, 2.992, 6.062], [0.765, 4.894, 4.625], [1.739, 9.788, 3.731], [8.476, 6.146, 6.367], [1.459, 7.265, 2.942], [1.918, 3.661, 8.643], [6.879, 1.514, 5.951], [1.638, 7.806, 5.495], [7.612, 8.046, 9.031], [0.028, 2.299, 3.646], [8.649, 6.206, 1.733], [1.712, 0.919, 6.246], [4.887, 7.761, 6.332], [1.94, 6.711, 0.007], [4.962, 2.477, 7.522], [3.231, 9.258, 1.5], [9.274, 9.727, 5.321], [6.45, 4.939, 6.817], [2.754, 2.066, 1.072], [0.271, 8.556, 0.968], [2.972, 9.242, 7.864], [2.507, 2.512, 4.299], [1.349, 5.783, 7.244], [3.379, 5.14, 3.541]], "Sc": [[2.109, 8.739, 9.767], [3.203, 1.17, 2.797], [9.654, 3.449, 7.953], [3.454, 1.943, 6.096], [2.346, 5.811, 1.759]], "Si": [[6.241, 0.893, 4.622], [7.313, 0.24, 2.037], [2.28, 8.255, 3.991], [5.018, 6.096, 9.717], [2.653, 4.85, 7.752], [4.951, 5.407, 3.073], [5.297, 7.785, 4.781], [8.298, 8.776, 4.491], [7.126, 3.263, 2.852], [1.597, 2.971, 0.423], [8.394, 2.238, 0.231], [6.25, 8.757, 9.626], [8.047, 5.165, 0.631], [9.429, 3.571, 4.55]]}}, "structure_relaxed_by_dft": {"cubic_cell_side_angstrom": 9.791, "positions_angstrom": {"Al": [[0.316, 6.442, 5.577], [9.482, 7.571, 2.37], [9.004, 9.042, 9.434], [7.186, 5.414, 5.232], [2.486, 4.209, 4.689], [7.549, 5.887, 8.003], [0.723, 1.14, 4.762], [4.562, 8.613, 7.77], [0.561, 6.601, 8.696], [4.951, 4.236, 7.31], [4.515, 8.151, 1.927], [6.469, 1.626, 7.626], [1.487, 9.077, 6.885]], "N": [[0.413, 8.411, 8.17], [7.972, 0.622, 0.53], [6.892, 1.535, 3.125], [4.889, 7.761, 9.32], [4.06, 5.233, 8.58], [3.959, 8.172, 3.774], [7.903, 3.496, 1.308], [4.51, 6.245, 1.613], [6.607, 8.971, 4.658], [5.874, 6.265, 4.247], [0.231, 2.222, 9.619], [6.591, 5.525, 9.584], [9.055, 5.29, 8.98], [3.29, 4.147, 6.324], [6.076, 9.002, 1.518], [7.894, 4.094, 4.179]], "O": [[5.641, 3.958, 2.79], [9.037, 7.31, 4.279], [5.851, 0.076, 8.353], [1.344, 4.24, 1.417], [7.743, 2.523, 8.486], [8.471, 9.105, 2.834], [4.628, 1.115, 4.623], [9.699, 2.978, 6.067], [0.78, 4.891, 4.634], [1.749, 0.011, 3.711], [8.492, 6.144, 6.374], [1.453, 7.269, 2.936], [1.903, 3.685, 8.653], [6.9, 1.524, 5.957], [1.64, 7.821, 5.482], [7.597, 8.041, 9.001], [0.036, 2.315, 3.638], [8.609, 6.193, 1.751], [1.71, 0.9, 6.233], [4.897, 7.779, 6.335], [1.956, 6.691, 0.003], [4.959, 2.489, 7.485], [3.222, 9.272, 1.492], [9.25, 9.754, 5.285], [6.451, 4.967, 6.817], [2.758, 2.106, 1.093], [0.251, 8.509, 0.954], [2.966, 9.23, 7.876], [2.525, 2.504, 4.3], [1.341, 5.8, 7.241], [3.395, 5.119, 3.539]], "Sc": [[2.1, 8.703, 9.761], [3.21, 1.171, 2.768], [9.654, 3.462, 7.965], [3.439, 1.95, 6.094], [2.349, 5.799, 1.777]], "Si": [[6.249, 0.902, 4.64], [7.303, 0.24, 2.036], [2.282, 8.264, 3.971], [5.012, 6.093, 9.718], [2.646, 4.862, 7.748], [4.963, 5.413, 3.075], [5.296, 7.794, 4.778], [8.295, 8.776, 4.468], [7.149, 3.266, 2.854], [1.594, 2.996, 0.429], [8.394, 2.221, 0.234], [6.25, 8.765, 9.62], [8.043, 5.156, 0.64], [9.43, 3.558, 4.574]]}}, "run_times": ["a learned potential's quench at 7 K/ps in LAMMPS, 4 melts to a run, 4 runs (400 to 402 atoms): 5,781 to 5,871 s each on 4 vCPUs (AMD EPYC).", "a learned potential's quench of 6 small cells in LAMMPS (79 atoms): 314 s on 4 vCPUs (AMD EPYC).", "r²SCAN relaxation, 6 runs (79 atoms): 18 to 86 s each on 16 vCPUs (Intel Xeon).", "r²SCAN single point, 6 runs (79 atoms): 6 to 18 s each on 16 vCPUs (Intel Xeon).", "HSE06 single point, 6 runs (79 atoms): 14 to 35 s each on 16 vCPUs (Intel Xeon)."]}